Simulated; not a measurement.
{"formula": "Ba2PtF6", "space_group": "Cmce", "property": "orbital make-up of the electronic states", "method": {"name": "r²SCAN, with Löwdin's projections of the states", "program": "our DFT code", "known_error": "In our tests on 61 crystals, our DFT code and VASP agreed within 0.05 eV on a centre and 1 point on a share nine times in ten, but another choice of orbitals often changes a share by 10 to 60% of itself, and typically moves a centre by 0.1 eV, or by 0.3 for an early metal's d and 0.7 for a metal's p."}, "notes": ["Our DFT code projects the states on free atoms' orbitals, made orthogonal by Löwdin's method, and our own script averages over energy, so counts and shares are approximate.", "A shell's centre is the mean energy of the middle 80% of its filled states, over all its element's atoms, and its marks are the means around their 10% and 90% points. Its count includes its share of the bonds, so a formally empty shell has one too.", "What a shell has below the lowest energy that is counted, as in the 2s bands of N, O and F, is left out, so its count can be short.", "Energies are from the valence-band top, and states are counted down to −12 eV, or −17 for Ba 5p. A shell may have gaps between its marks, so its centre is a mean and needn't be a level. Weight in a distant band can pull a mark far out, and the centre too.", "The shares of the highest filled and the lowest empty state are means over any states that are degenerate with them. Those within 0.3 eV can differ, since a flatter band nearby can outweigh that state.", "The rest of the states lies in shells that aren't named, such as most elements' outer s, or in no orbital, as between the atoms. Most metals' empty p shells aren't projected on, so their neighbours' counts and shares take in part of that weight.", "The empty d shell of Ba is projected on for the shares, and not for the counts.", "The d shell of Ba is wide enough to take in part of the neighbours' states, so its weight in the filled states can be too high.", "These states are calculated without spin–orbit coupling, which would split Ba 5p and Pt 5d.", "The remaining notes are on the crystal's structure and ground state.", "In our tests on compounds of Rh, Ir, Pd, Pt or Au with oxygen or a halogen, the gap in r²SCAN was typically 30 to 50% narrower than HSE06's, which may itself be too wide.", "With spin–orbit coupling a gap in r²SCAN is usually too narrow, so it needn't be nearer the real one than the gap without."], "values": {"filled_shells": {"Ba 5p": {"electrons_per_atom": 5.9, "centre_eV": -11.04, "lower_mark_eV": -11.2, "upper_mark_eV": -9.7}, "Pt 5d": {"electrons_per_atom": 8.3, "centre_eV": -1.05, "lower_mark_eV": -5.8, "upper_mark_eV": -0.1}, "F 2p": {"electrons_per_atom": 5.7, "centre_eV": -4.1, "lower_mark_eV": -5.9, "upper_mark_eV": -2.9}}, "shares_within_0.3_eV_of_the_valence_band_top_percent": {"Pt 5d": 79, "F 2p": 18, "Ba 5d": 1, "the rest": 3}, "shares_within_0.3_eV_of_the_conduction_band_bottom_percent": {"Pt 5d": 64, "F 2p": 27, "Ba 5d": 3, "the rest": 6}, "shares_of_the_highest_filled_state_percent": {"Pt 5d": 71, "F 2p": 22, "the rest": 6}, "shares_of_the_lowest_empty_state_percent": {"Pt 5d": 63, "F 2p": 26, "Ba 5d": 5, "the rest": 6}}, "structure": {"cell": {"a": 16.943, "b": 6.256, "c": 6.25}, "sites": [["Ba", "8d", 0.3393, 0, 0], ["Pt", "4a", 0, 0, 0], ["F", "8e", 0.25, 0.2428, 0.25], ["F", "16g", 0.0852, 0.1538, 0.8458]], "relaxed_in": "r²SCAN", "starting_structure": "a guess, made by putting other elements into another crystal's structure, and relaxing or resizing it with learned potentials"}, "ground_state": {"method": "r²SCAN", "program": "our DFT code", "energy_above_hull_meV_per_atom": 72, "magnetic_order": "none"}, "notes_on_the_results": {"notes": ["The highest energy at which Ba 5p holds most of the states is −10.81 eV, and the next band begins 4.10 eV above that."]}, "run_times": {"this_property": ["Our DFT code, r²SCAN single point with density of states, 2 runs (18 atoms, 100 k-points, 900-point k-mesh for the density of states): 34 to 36 s each on 16 vCPUs (AMD EPYC).", "Of these, the runs added for the analysis of the shells (methods run: r²SCAN) used 9.1 vCPU-minutes.", "Of these, the runs added for the analysis of the band edges (methods run: r²SCAN) used 9.6 vCPU-minutes.", "A calculation may also rest on runs that weren't added for it."]}}